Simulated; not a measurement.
{"formula": "BaCa4Si3", "space_group": "P4/mmm", "property": "orbital make-up of the electronic states", "method": {"name": "r²SCAN, with Löwdin's projections of the states", "program": "our DFT code", "known_error": "In our tests on 61 crystals, our DFT code and VASP agreed within 0.05 eV on a centre and 1 point on a share nine times in ten, but another choice of orbitals often changes a share by 10 to 60% of itself, and typically moves a centre by 0.1 eV, or by 0.3 for an early metal's d and 0.7 for a metal's p."}, "notes": ["Our DFT code projects the states on free atoms' orbitals, made orthogonal by Löwdin's method, and our own script averages over energy, so counts and shares are approximate.", "A shell's centre is the mean energy of the middle 80% of its filled states, over all its element's atoms, and its marks are the means around their 10% and 90% points. Its count includes its share of the bonds, so a formally empty shell has one too.", "Energies are from the Fermi level, and states are counted down to −17 eV. A shell may have gaps between its marks, so its centre is a mean and needn't be a level. Weight in a distant band can pull a mark far out, and the centre too.", "Densities of states are of both spins, and are converged to about 5%, except beside narrow peaks and in dips. Those at the Fermi level are averaged over about 0.1 eV, so beside a steep edge they take in its tail.", "The rest of the states lies in shells that aren't named, such as most elements' outer s, or in no orbital, as between the atoms. Most metals' empty p shells aren't projected on, so their neighbours' counts and shares take in part of that weight.", "The empty d shells of Ba and Ca are projected on for the shares, and not for the counts.", "The d shells of Ba and Ca are wide enough to take in part of the neighbours' states, so their weight at the Fermi level can be too high.", "These states are calculated without spin–orbit coupling, which would split Ba 5p."], "values": {"filled_shells": {"Ba 5p": {"electrons_per_atom": 6.0, "centre_eV": -14.03, "lower_mark_eV": -14.2, "upper_mark_eV": -13.9}, "Si 3p": {"electrons_per_atom": 4.2, "centre_eV": -1.65, "lower_mark_eV": -3.2, "upper_mark_eV": -0.4}}, "states_at_the_fermi_level_per_eV_per_atom": 0.47, "mean_states_per_eV_per_atom_in_ranges_from_the_fermi_level": {"−1.5 to 0 eV": 0.57, "−0.3 to 0 eV": 0.55, "0 to 0.3 eV": 0.4, "0 to 1.5 eV": 0.51}, "shares_at_the_fermi_level_percent": {"Ca 3d": 42, "Si 3p": 37, "Ba 5d": 7, "the rest": 13}, "states_at_the_fermi_level_per_eV_per_atom_of_its_element": {"Ba 5d": 0.28, "Ca 3d": 0.39, "Si 3p": 0.47}}, "structure": {"cell": {"a": 5.022, "c": 9.575}, "sites": [["Ba", "1a", 0, 0, 0], ["Ca", "4i", 0, 0.5, 0.3144], ["Si", "1b", 0, 0, 0.5], ["Si", "2h", 0.5, 0.5, 0.1268]], "relaxed_in": "r²SCAN", "starting_structure": "a guess, made by putting other elements into another crystal's structure, and relaxing or resizing it with learned potentials"}, "ground_state": {"method": "r²SCAN", "program": "our DFT code", "energy_above_hull_meV_per_atom": 87, "magnetic_order": "none"}, "notes_on_the_results": {"notes": ["Within 1.5 eV of the Fermi level the density of states, per eV and atom and averaged over about 0.1 eV, is highest (1.22) at −1.45 eV. It stays above half of that from −2.18 to −1.18 eV, which reaches beyond those 1.5 eV. Within 1.5 eV of the Fermi level it is lowest (0.16) at −1.00 eV."]}, "run_times": {"this_property": ["Our DFT code, r²SCAN single point with density of states, 2 runs (8 atoms, 196 k-points, 1,183-point k-mesh for the density of states): 10 to 11 s each on 16 vCPUs (AMD EPYC).", "Of these, the runs added for the analysis of the shells (methods run: r²SCAN) used 2.7 vCPU-minutes.", "Of these, the runs added for the analysis of the Fermi level (methods run: r²SCAN) used 2.9 vCPU-minutes.", "A calculation may also rest on runs that weren't added for it."]}}